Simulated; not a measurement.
{"material": "P4/nmm BiOF(001) on Fm-3m SnTe(110)", "family": "junctions of semiconductors and insulators", "design": {"substrate": "SnTe", "film": "BiOF", "fit": 1}, "method": "One abrupt interface between two stoichiometric slabs in vacuum, at 0 K, with the film strained to the substrate. Indices are on the axes of each space group's standard setting. Each crystal was relaxed beforehand in r²SCAN+rVV10 in VASP. The learned potential PET-MAD ranked its faces and endings, and with D3 chose the arrangement, and but for magnetic metals and some other magnets set the film's thinning and inner displacements and each slab's far face, which DFT holds as they are. r²SCAN+rVV10 in our DFT code (PAW, 480 eV, dipole correction) relaxed up to 6 Å on each side of the interface, and the same atoms of each slab alone, for up to three pairs of endings. The values are those of the pair with the highest work of separation less the cost of its two cuts, which is the potential's less what the bare slabs gain in DFT. Band edges are those of the unstrained bulk crystals in HSE06, plus any spin–orbit shift, lined up by the atoms' potentials in each slab's middle, and followed to the interface along any field there. The spin–orbit shifts of SnTe and BiOF are HSE06's own, on that build. They're how far the whole zone's edges move, against the mean potential, when the coupling is turned on.", "check_against_measurements": {"summary": "The valence offsets were compared with published measurements on 103 pairs, whatever face was measured, and the conduction offsets on 40, many of them derived from measured gaps. They were 0.91 and 0.93 eV off (root mean square). Half of the valence offsets were within 0.38 eV, but 19 missed by over 1 eV, and the worst by 3.9 eV. Sorted afterwards, those with a face that is said to be made neutral by a partly filled plane, or with a warning of a field, did no better than predicting no change, and those with a gap of over 6 eV were about 1.2 eV off. The work and the dipole are unchecked. About a fifth of the library was added after this comparison: most of its magnets, ordered alloys and semimetals, every crystal of over 24 atoms, and those with Pr, Nd or a noble gas.", "properties": {"valence offset": {"bar": "missed, with a mean error in a change of 0.92 eV, against a bar of 0.35 and 1.76 for predicting no change", "least_change_taken_as_resolved": "0.95 eV"}, "conduction offset": {"bar": "missed, with a mean error in a change of 0.70 eV, against a bar of 0.35 and 1.42 for predicting no change", "least_change_taken_as_resolved": "0.95 eV"}}}, "known_limit": "Our DFT code often warns that a k-mesh, which is shifted off Γ, lacks the crystal's symmetry. For 107 bulk crystals with that warning, the HSE06 gaps were within 0.1 eV of VASP's. Its effect on the slabs is untested.", "warnings": ["Nothing tests how far the two crystals would react in time, or whether this interface could be grown. Other faces, endings or oxygen contents can give very different values."], "caution": "Some of these results are doubtful; see the notes after them.", "substrate": {"formula": "SnTe", "space_group": "Fm-3m", "lattice_lengths_A": [6.337, 6.337, 6.337], "face": "(110)", "cells_in_the_ending": 1, "outer_planes_before_relaxing": "SnTe, SnTe at 2.2 Å", "on_the_relaxed_bare_face": "each element's outermost atom lies at a depth of 0.0 Å for Te and 0.2 Å for Sn", "hse06_gap_eV": null, "r2scan_rvv10_gap_without_spin_orbit_coupling_eV": 0.06, "spin_orbit_coupling_included": true, "bare_ionisation_energy_eV": null, "bare_electron_affinity_eV": null}, "film": {"formula": "BiOF", "space_group": "P4/nmm", "lattice_lengths_A": [3.729, 3.729, 6.179], "face": "(001)", "cells_in_the_ending": 1, "outer_planes_before_relaxing": "F, Bi at 0.8 Å, O₂ at 2.1 Å", "on_the_relaxed_bare_face": "each element's outermost atom lies at a depth of 0.0 Å for F, 0.8 Å for Bi and 2.1 Å for O", "note": "The lattice lengths are the unstrained crystal's, and the bare levels the strained film's.", "hse06_gap_eV": 4.09, "r2scan_rvv10_gap_without_spin_orbit_coupling_eV": 3.78, "spin_orbit_coupling_included": true, "bare_ionisation_energy_eV": 7.5, "bare_electron_affinity_eV": 3.42}, "fit": "6 cells of BiOF(001) on 3 of SnTe(110), with [100] along [1-1-2], in 85.2 Å² and 168 atoms; the film is strained by +4.1% and −1.9% in the plane and −0.5% along its normal", "values": {"valence_offset_eV": null, "conduction_offset_eV": null, "work_of_separation_J_per_m2": 0.33, "shortest_distance_across_A": 2.76, "interface_dipole_eV": -0.16, "alignment": null}, "standard_errors": {}, "definitions": {"valence_offset_eV": "The film's valence edge less the substrate's.", "conduction_offset_eV": "The film's conduction edge less the substrate's.", "work_of_separation_J_per_m2": "The energy to part the interface into two relaxed slabs, with the film still strained.", "shortest_distance_across_A": "The shortest distance between an atom of the substrate and one of the film.", "interface_dipole_eV": "How far joining raises the film's levels against the substrate's, from where a common vacuum level puts them."}, "search": ["the learned potential PET-MAD, with D3's dispersion, relaxed 32 placings, and has a work of separation of 0.36 J/m² for this one", "SnTe ends, before relaxing and in one cell of its face, in SnTe, SnTe at 2.2 Å", "BiOF ends, before relaxing and in one cell of its face, in F, Bi at 0.8 Å, O₂ at 2.1 Å"], "other_endings": [], "bonding": "shortest distance across 2.76 Å (F–Sn, the film's atom first); contacts within 1.17 times their covalent radii and 0.7 Å of both atoms' shortest: none", "structure": {"cell_A": [[4.481, 6.337, 0.0], [-8.962, 6.337, 0.0], [0.0, 0.0, 53.76]], "symbols": "Sn Te Sn Te Sn Te Sn Te Sn Te Sn Te Sn Te Sn Te Sn Te Sn Te Sn Te Sn Te Sn Te Sn Te Sn Te Sn Te Sn Te Sn Te Sn Te Sn Te Sn Te Sn Te Sn Te Sn Te Sn Te Sn Te Sn Te Sn Te Sn Te Sn Te F Bi O O Bi F F Bi O O Bi F F Bi O O Bi F F Bi O O Bi F F Bi O O Bi F F Bi O O Bi F F Bi O O Bi F F Bi O O Bi F F Bi O O Bi F F Bi O O Bi F F Bi O O Bi F F Bi O O Bi F F Bi O O Bi F F Bi O O Bi F F Bi O O Bi F F Bi O O Bi F F Bi O O Bi F F Bi O O Bi F", "substrate_atoms": 60, "positions_from_the_learned_potential_A": [[-2.24, 9.67, 7.29], [-6.73, 6.26, 7.2], [-4.48, 6.33, 9.23], [-0.0, 9.46, 9.31], [-2.24, 9.51, 11.68], [-2.24, 6.34, 11.68], [-4.48, 12.67, 13.92], [-4.48, 9.51, 13.92], [-2.24, 9.51, 16.16], [-2.24, 6.34, 16.16], [-4.48, 6.34, 18.41], [-4.48, 9.51, 18.41], [-2.24, 9.51, 20.65], [-6.72, 6.34, 20.65], [-4.48, 6.28, 22.82], [-4.45, 9.53, 22.8], [-2.18, 9.53, 25.29], [-2.24, 6.41, 25.33], [-4.43, 6.26, 27.4], [-4.5, 9.55, 27.25], [2.24, 3.33, 7.29], [2.24, 6.26, 7.2], [-4.48, 12.67, 9.23], [-4.48, 9.46, 9.31], [-6.72, 9.51, 11.68], [-6.72, 6.34, 11.68], [-0.0, 6.34, 13.92], [0.0, 3.17, 13.92], [2.24, 3.17, 16.16], [-6.72, 6.34, 16.16], [0.0, 0.0, 18.41], [-0.0, 3.17, 18.41], [-6.72, 9.51, 20.65], [2.24, 6.34, 20.65], [-4.42, 12.61, 22.84], [0.02, 3.19, 22.78], [-6.73, 9.46, 25.18], [-6.77, 6.37, 25.12], [-4.45, 12.49, 27.25], [0.03, 3.19, 27.2], [-2.24, 3.33, 7.29], [-2.24, 6.26, 7.2], [0.0, 6.33, 9.23], [-0.0, 3.12, 9.31], [-2.24, 3.17, 11.68], [2.24, 6.34, 11.68], [-4.48, 6.34, 13.92], [-4.48, 3.17, 13.92], [-2.24, 3.17, 16.16], [2.24, 6.34, 16.16], [0.0, 6.34, 18.41], [-0.0, 9.51, 18.41], [-2.24, 3.17, 20.65], [-2.24, 6.34, 20.65], [0.04, 6.27, 22.79], [-4.49, 3.2, 22.79], [-2.25, 3.16, 25.24], [2.21, 6.37, 25.2], [0.05, 6.12, 27.27], [-4.39, 3.28, 27.31], [-1.15, 7.14, 46.56], [-0.46, 4.95, 45.71], [-2.05, 5.87, 44.36], [0.57, 6.4, 44.45], [-0.87, 7.54, 43.13], [-0.71, 4.58, 42.22], [-1.03, 7.29, 40.39], [-0.53, 4.84, 39.53], [-2.07, 5.84, 38.21], [0.55, 6.37, 38.27], [-0.91, 7.48, 36.96], [-0.65, 4.66, 36.09], [-1.06, 7.17, 34.21], [-0.52, 4.88, 33.37], [-2.07, 5.85, 32.01], [0.54, 6.35, 32.1], [-0.87, 7.54, 30.8], [-0.73, 4.6, 30.02], [1.84, 5.03, 46.56], [-6.44, 9.18, 45.71], [0.94, 3.75, 44.36], [-5.41, 10.62, 44.45], [2.12, 5.43, 43.13], [-6.69, 8.8, 42.22], [1.95, 5.18, 40.39], [-6.5, 9.07, 39.53], [0.92, 3.72, 38.21], [-5.43, 10.59, 38.27], [2.08, 5.37, 36.96], [-6.63, 8.88, 36.09], [1.9, 5.08, 34.22], [-6.45, 9.1, 33.37], [0.94, 3.73, 32.03], [-5.42, 10.61, 32.13], [2.09, 5.43, 30.82], [-6.84, 8.66, 29.94], [-4.13, 9.26, 46.56], [-3.45, 7.06, 45.71], [-5.04, 7.98, 44.36], [-2.42, 8.51, 44.45], [-3.85, 9.66, 43.13], [-3.7, 6.69, 42.22], [-4.02, 9.41, 40.39], [-3.52, 6.95, 39.53], [-5.05, 7.95, 38.21], [-2.44, 8.48, 38.27], [-3.89, 9.59, 36.96], [-3.64, 6.77, 36.09], [-4.12, 9.32, 34.22], [-3.52, 6.97, 33.34], [-5.06, 7.92, 32.01], [-2.45, 8.48, 32.11], [-3.82, 9.68, 30.77], [-3.45, 6.46, 29.5], [-3.39, 3.98, 46.56], [1.78, 8.12, 45.71], [0.19, 9.04, 44.36], [-1.68, 3.23, 44.45], [-3.11, 4.38, 43.13], [1.53, 7.75, 42.22], [-3.27, 4.12, 40.39], [1.71, 8.01, 39.53], [0.18, 9.01, 38.21], [-1.69, 3.2, 38.27], [-3.15, 4.31, 36.96], [1.59, 7.83, 36.09], [-3.36, 4.06, 34.21], [1.74, 8.04, 33.38], [0.19, 8.99, 32.02], [-1.69, 3.2, 32.14], [-3.06, 4.32, 30.77], [1.54, 7.6, 29.94], [-0.4, 1.86, 46.56], [-4.2, 12.34, 45.71], [3.18, 6.92, 44.36], [-7.65, 7.45, 44.45], [-0.12, 2.26, 43.13], [-4.45, 11.97, 42.22], [-0.29, 2.01, 40.39], [-4.26, 12.23, 39.53], [3.16, 6.89, 38.21], [-7.67, 7.42, 38.27], [-0.16, 2.2, 36.96], [-4.39, 12.05, 36.09], [-0.39, 1.91, 34.24], [-4.29, 12.25, 33.39], [3.15, 6.88, 32.06], [-7.69, 7.41, 32.14], [-0.09, 2.28, 30.77], [-4.28, 12.0, 29.94], [-6.37, 6.09, 46.56], [-1.21, 10.23, 45.71], [-2.8, 11.15, 44.36], [-4.66, 5.34, 44.45], [-6.09, 6.49, 43.13], [-1.46, 9.86, 42.22], [-6.26, 6.24, 40.39], [-1.28, 10.12, 39.53], [-2.81, 11.12, 38.21], [-4.68, 5.31, 38.27], [-6.13, 6.42, 36.96], [-1.4, 9.94, 36.09], [-6.22, 6.12, 34.21], [-1.22, 10.17, 33.37], [-2.81, 11.14, 32.08], [-4.65, 5.31, 32.06], [-6.21, 6.44, 30.84], [-1.63, 9.9, 30.0]], "relaxed_positions_A": [[-2.24, 9.67, 7.29], [-6.73, 6.26, 7.2], [-4.48, 6.33, 9.23], [-0.0, 9.46, 9.31], [-2.24, 9.51, 11.68], [-2.24, 6.34, 11.68], [-4.48, 12.67, 13.92], [-4.48, 9.51, 13.92], [-2.24, 9.51, 16.16], [-2.24, 6.34, 16.16], [-4.48, 6.34, 18.41], [-4.48, 9.51, 18.41], [-2.24, 9.51, 20.65], [-6.72, 6.34, 20.65], [-4.48, 6.16, 22.78], [-4.46, 9.48, 22.82], [-2.19, 9.41, 25.29], [-2.24, 6.29, 25.21], [-4.5, 6.1, 27.2], [-4.48, 9.46, 27.27], [2.24, 3.33, 7.29], [2.24, 6.26, 7.2], [-4.48, 12.67, 9.23], [-4.48, 9.46, 9.31], [-6.72, 9.51, 11.68], [-6.72, 6.34, 11.68], [0.0, 6.34, 13.92], [0.0, 3.17, 13.92], [2.24, 3.17, 16.16], [-6.72, 6.34, 16.16], [0.0, 0.0, 18.41], [0.0, 3.17, 18.41], [-6.72, 9.51, 20.65], [2.24, 6.34, 20.65], [-4.47, 12.49, 22.78], [0.01, 3.15, 22.81], [-6.73, 9.38, 25.21], [-6.74, 6.28, 25.12], [-4.46, 12.38, 27.23], [0.01, 3.1, 27.22], [-2.24, 3.33, 7.29], [-2.24, 6.26, 7.2], [0.0, 6.33, 9.23], [-0.0, 3.12, 9.31], [-2.24, 3.17, 11.68], [2.24, 6.34, 11.68], [-4.48, 6.34, 13.92], [-4.48, 3.17, 13.92], [-2.24, 3.17, 16.16], [2.24, 6.34, 16.16], [0.0, 6.34, 18.41], [0.0, 9.51, 18.41], [-2.24, 3.17, 20.65], [-2.24, 6.34, 20.65], [0.02, 6.16, 22.78], [-4.48, 3.15, 22.82], [-2.26, 3.04, 25.25], [2.21, 6.27, 25.19], [-0.01, 6.01, 27.22], [-4.41, 3.15, 27.3], [-1.17, 7.1, 46.55], [-0.49, 4.91, 45.69], [-2.08, 5.83, 44.35], [0.54, 6.36, 44.44], [-0.89, 7.51, 43.11], [-0.74, 4.54, 42.21], [-1.06, 7.25, 40.38], [-0.56, 4.8, 39.52], [-2.09, 5.8, 38.2], [0.52, 6.33, 38.26], [-0.93, 7.44, 36.94], [-0.68, 4.62, 36.08], [-1.06, 7.2, 34.22], [-0.53, 4.84, 33.36], [-2.07, 5.84, 32.07], [0.53, 6.34, 32.1], [-0.91, 7.5, 30.8], [-0.8, 4.71, 30.02], [1.81, 4.99, 46.55], [-6.46, 9.14, 45.69], [0.91, 3.72, 44.35], [-5.44, 10.58, 44.44], [2.09, 5.39, 43.11], [-6.71, 8.76, 42.21], [1.93, 5.14, 40.38], [-6.53, 9.03, 39.52], [0.9, 3.69, 38.2], [-5.45, 10.55, 38.26], [2.06, 5.33, 36.94], [-6.66, 8.84, 36.08], [1.92, 5.09, 34.22], [-6.48, 9.08, 33.36], [0.92, 3.7, 32.01], [-5.45, 10.6, 32.12], [2.06, 5.42, 30.8], [-6.82, 8.63, 29.96], [-4.16, 9.22, 46.55], [-3.47, 7.02, 45.69], [-5.06, 7.94, 44.35], [-2.45, 8.47, 44.44], [-3.88, 9.62, 43.11], [-3.73, 6.65, 42.21], [-4.05, 9.37, 40.38], [-3.54, 6.91, 39.52], [-5.08, 7.91, 38.2], [-2.46, 8.44, 38.26], [-3.92, 9.55, 36.94], [-3.67, 6.73, 36.08], [-4.13, 9.33, 34.24], [-3.54, 6.96, 33.36], [-5.08, 7.91, 32.03], [-2.46, 8.47, 32.13], [-3.84, 9.65, 30.78], [-3.53, 6.59, 29.88], [-3.41, 3.94, 46.55], [1.75, 8.08, 45.69], [0.16, 9.0, 44.35], [-1.7, 3.19, 44.44], [-3.13, 4.34, 43.11], [1.5, 7.71, 42.21], [-3.3, 4.09, 40.38], [1.68, 7.97, 39.52], [0.15, 8.97, 38.2], [-1.72, 3.16, 38.26], [-3.17, 4.27, 36.94], [1.56, 7.79, 36.08], [-3.32, 4.04, 34.21], [1.72, 8.04, 33.36], [0.16, 8.97, 32.02], [-1.71, 3.2, 32.12], [-3.09, 4.38, 30.77], [1.52, 7.58, 29.97], [-0.43, 1.82, 46.55], [-4.22, 12.3, 45.69], [3.15, 6.88, 44.35], [-7.68, 7.41, 44.44], [-0.15, 2.22, 43.11], [-4.47, 11.93, 42.21], [-0.31, 1.97, 40.38], [-4.29, 12.2, 39.52], [3.14, 6.85, 38.2], [-7.69, 7.38, 38.26], [-0.19, 2.16, 36.94], [-4.42, 12.01, 36.08], [-0.37, 1.95, 34.22], [-4.29, 12.23, 33.37], [3.13, 6.87, 32.04], [-7.71, 7.4, 32.12], [-0.12, 2.23, 30.77], [-4.32, 12.01, 29.96], [-6.4, 6.05, 46.55], [-1.23, 10.19, 45.69], [-2.82, 11.11, 44.35], [-4.69, 5.3, 44.44], [-6.12, 6.45, 43.11], [-1.49, 9.82, 42.21], [-6.29, 6.2, 40.38], [-1.3, 10.08, 39.52], [-2.84, 11.08, 38.2], [-4.7, 5.27, 38.26], [-6.16, 6.38, 36.94], [-1.43, 9.9, 36.08], [-6.28, 6.16, 34.23], [-1.25, 10.13, 33.35], [-2.82, 11.13, 32.07], [-4.67, 5.3, 32.1], [-6.18, 6.44, 30.82], [-1.64, 9.89, 30.02]], "largest_force_eV_per_A": 0.166}, "notes_on_the_results": {"warnings": ["Over the whole zone, and with spin–orbit coupling, HSE06 leaves SnTe next to no gap, so it has no band edges to line up.", "The comparison with measurements had no search of the whole zone, and took every spin–orbit shift from r²SCAN, so it doesn't test how the edges of BiOF are found here."], "why_null": "Values of hse06_gap_eV, bare_ionisation_energy_eV, bare_electron_affinity_eV, valence_offset_eV, conduction_offset_eV and alignment that aren't known to be sound are left out."}, "run_times": ["structure search with the learned potential PET-MAD and D3 (168 atoms): 593 s on 16 vCPUs (AMD EPYC).", "r²SCAN+rVV10 potentials and edges of a bulk crystal in our DFT code, 2 runs (2 to 6 atoms): 4 s each on 16 vCPUs (AMD EPYC).", "HSE06 band edges of a bulk crystal in our DFT code, 2 runs (2 to 6 atoms): 4 to 6 s each on 16 vCPUs (AMD EPYC).", "r²SCAN+rVV10 relaxation of a slab in our DFT code, 3 runs (60 to 168 atoms): 75 to 3,292 s each on 16 vCPUs (Intel Xeon).", "r²SCAN+rVV10 single point of a slab in our DFT code, 3 runs (60 to 168 atoms): 49 to 223 s each on 16 vCPUs (AMD EPYC, Intel Xeon).", "HSE06 band edges of SnTe, at listed points and over the zone, in our DFT code (2 atoms): 7 s on 16 vCPUs (AMD EPYC).", "HSE06 band edges of SnTe over the zone, without and with spin–orbit coupling, each started from r²SCAN, in our DFT code (2 atoms): 16 s on 16 vCPUs (Intel Xeon).", "HSE06 band edges of BiOF, at listed points and over the zone, in our DFT code (6 atoms): 12 s on 16 vCPUs (AMD EPYC).", "HSE06 band edges of BiOF over the zone, without and with spin–orbit coupling, each started from r²SCAN, in our DFT code (6 atoms): 38 s on 16 vCPUs (Intel Xeon)."]}